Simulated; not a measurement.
{"reaction": "ScCp2Cl + Al(CH3)3 → Sc(CH3)Cp2 + Al(CH3)2Cl", "what": "Exchange of ligands in the gas: Cl on Sc changes places with CH3 on the Al of Al(CH3)3.", "abbreviations": {"Cp": "cyclopentadienyl, C5H5"}, "about": "One reaction of two uncharged molecules in the gas. The first is a precursor for atomic layer or chemical vapour deposition, a fragment of one or the product of its earlier exchanges, and the other a co-reactant, etchant, by-product or radical that it may meet. Such reactions run where doses overlap, and are only analogues of those on a surface. The reaction was listed by rule, so the same pair may react faster in another way, and its molecules may never have been made. Each is taken as a monomer, though some, such as BH3 and many of Al's, dimerise. Formulas show which atoms are joined, and no multiple bonds.", "method": {"program": "PySCF 2.15.1, in Gaussian basis sets with density fitting. Elements beyond Kr have scalar-relativistic core potentials, and lighter ones no relativity.", "search": "The learned potential OrbMol-v2 searched each molecule's shapes, conformers and spins. It sought the path from random guesses with the bonds half made, and by drawing the free molecules together, and followed each saddle down on both sides. Isomers of one complex are taken to interconvert freely.", "structures": "The lowest few forms of each molecule and the lowest path's saddles were relaxed in ωB97X-D3(BJ), in def2-TZVP with def2-SVP on C and H. So were that path's intermediates, and the reactants' complex and the deepest one where the potential binds them by over 34 kJ/mol, in one whole spin. That functional also gave the harmonic vibrations (by finite differences), the dipoles, the Mayer bond orders and the Hirshfeld charges, whose free atoms are spherical, spin-restricted Hartree–Fock ones.", "energies": "Single points on those structures in def2-TZVPD, with no counterpoise correction. ωB97M-V is the main method, and each molecule has the spin that is lowest in it. Open shells are unrestricted, and so is a singlet saddle, pair's complex or molecule with a partly filled d shell, where ωB97X-D3(BJ) finds that lower. Those states were tested for stability only in that functional, from which the others start. The d⁰ molecules of Cr, Ru and Os were tested too, unless a doubt says otherwise, but are taken as open shells only where all four functionals prefer that by 8 kJ/mol or more, since exact exchange favours it. Other singlet molecules are restricted and untested. r²SCAN has no exact exchange, and usually puts barriers too low. Spin–orbit coupling is left out, but for the levels of free O, OH and halogen atoms, which are from separate first-order PBE0 runs in our DFT code.", "thermal_terms": "Ideal gases at 1 bar, of rigid rotors with unscaled harmonic vibrations, each in one conformer. The entropy of modes under about 100 cm⁻¹ is damped by Grimme's formula. All the methods share these terms.", "rates": "Transition-state theory from the free reactants over each saddle, with Eckart's tunnelling. That is in series with their meeting, as hard spheres 5 Å across, and with the products' parting, by detailed balance with such a meeting (or for a single product, with its falling apart at kT/h). They're forward rates, in the limit of high pressure, with any complex in a steady state. An error of 10 kJ/mol changes one eightfold at 300 °C. The shared entropies' error can be tenfold too, and isn't in the spread."}, "known_errors": ["Against measurements on small molecules, ωB97M-V missed three of our five marks. Its reaction enthalpies are off by 7 kJ/mol on average (8%) in 27 cases with no transition metal, which passed, and by 20 (24%) in 14 with one, which missed. Its 16 rates of abstraction are off threefold on average, which passed. Its 12 other rates are off twentyfold, and their changes between like cases by 106%, which missed. The worst are its only two of transition metals: Ti(NMe2)4 with NH3 is ten million times too slow, for no known reason, and Fe(CO)4 with H2, which changes spin, 20,000 times too fast. Its 20 activation energies are off by 7 kJ/mol (42%), which missed. In that order CCSD(T), which lacks that Ti case, is off by 6%, 16%, elevenfold, eightfold and 21%. Four more cases have no calculated rate. Nearly all the rates are of silanes and germanes, and none is of Mo, W, Ru, Rh or Ir, nor of an exchange between centres, a silylation, an addition to an oxo or a transfer of O.", "In 47 random cases with a rate, most of them small, a separate search from other random starts gave one over ten times higher in 1 (2%), by 300,000 times, and over ten times lower in 2.", "DFT refines only the potential's lowest saddle for a stage, unless that fails. "], "molecules": {"ScCp2Cl": {"spin": "singlet", "reacting_bonds": ["Sc–Cl 2.37 Å, order 1.00"], "charges_e": ["Sc +0.44"], "dipole_D": 3.62, "symmetry_number": 1}, "Al(CH3)3": {"spin": "singlet", "reacting_bonds": ["Al–C 1.96 Å, order 1.05"], "dipole_D": 0.01, "symmetry_number": 6}, "Sc(CH3)Cp2": {"spin": "singlet", "reacting_bonds": ["Sc–C 2.22 Å, order 1.03"], "charges_e": ["Sc +0.47"], "dipole_D": 1.49, "symmetry_number": 1}, "Al(CH3)2Cl": {"spin": "singlet", "reacting_bonds": ["Al–Cl 2.11 Å, order 1.14"], "charges_e": ["Al +0.58"], "dipole_D": 2.18, "symmetry_number": 2}}, "reaction_enthalpy_at_298_K_kJ_mol": {"ωB97M-V": 61.0, "PW6B95-D3(BJ)": 64.7, "PBE0-D3(BJ)": 64.4, "r²SCAN-D4": 63.5, "range": "3.7 kJ/mol, 6% of their mean size", "signs": "agree"}, "of_which_zero_point_kJ_mol": -2.2, "ωB97M-V_reaction_free_energy_at_1_bar_kJ_mol": {"100 °C": 59.0, "200 °C": 58.3, "300 °C": 57.5, "400 °C": 56.7}, "paths": [{"whole_spin": "singlet", "tries": 100, "path": "The lowest found. A lower one may exist.", "stages": [{"no_barrier": "On the potential the free reactants can fall together into an intermediate with both the old and the new bonds with no barrier. ωB97X-D3(BJ) single points at 21 places on that approach, from +6 to -143 kJ/mol over those molecules in their lowest spins, show none over 4 kJ/mol, though one between two of them wouldn't show, and that functional and basis tend to bind more than ωB97M-V does."}, {"no_barrier": "On the potential the free products can fall together into an intermediate with both the old and the new bonds with no barrier. ωB97X-D3(BJ) single points at 26 places on that approach, from +6 to -211 kJ/mol over those molecules in their lowest spins, show none over 4 kJ/mol, though one between two of them wouldn't show, and that functional and basis tend to bind more than ωB97M-V does."}], "lowest_complexes_found": [{"what": "an intermediate with both the old and the new bonds", "enthalpy_over_the_free_reactants_at_298_K_kJ_mol": {"ωB97M-V": -113.2, "PW6B95-D3(BJ)": -121.1, "PBE0-D3(BJ)": -113.3, "r²SCAN-D4": -113.2, "range": "7.9 kJ/mol, 7% of their mean size", "signs": "agree"}, "entropy_at_298_K_J_mol_K": -214.7, "parting": ["Sc–Cl 2.53 Å, order 0.60", "Al–C 2.06 Å, order 0.68"], "forming": ["Sc–C 2.47 Å, order 0.49", "Al–Cl 2.28 Å, order 0.58"], "charge_on_the_first_reactants_atoms_e": 0.13}, {"what": "the reactants' complex", "enthalpy_over_the_free_reactants_at_298_K_kJ_mol": {"ωB97M-V": -29.1, "PW6B95-D3(BJ)": -38.4, "PBE0-D3(BJ)": -32.2, "r²SCAN-D4": -33.3, "range": "9.3 kJ/mol, 28% of their mean size", "signs": "agree"}, "entropy_at_298_K_J_mol_K": -204.5, "parting": ["Sc–Cl 2.38 Å, order 1.02", "Al–C 2.01 Å, order 0.78"], "forming": ["Sc–C 2.48 Å, order 0.45", "Al–Cl 3.66 Å, order 0.00"], "other_bonds_between_the_two": ["C–Al 2.31 Å, order 0.30"], "charge_on_the_first_reactants_atoms_e": 0.07}]}], "rates": {"no_saddle": "The methods enter only by the reaction's free energy, so their agreement says nothing of the rate's error.", "°C": [100, 200, 300, 400], "log10_rate_constant_cm3_per_molecule_and_s": {"ωB97M-V": [-17.8, -15.9, -14.7, -13.8], "PW6B95-D3(BJ)": [-18.3, -16.3, -15.0, -14.1], "PBE0-D3(BJ)": [-18.3, -16.3, -15.0, -14.1], "r²SCAN-D4": [-18.2, -16.2, -14.9, -14.0], "range": [0.5, 0.4, 0.3, 0.3]}, "ωB97M-V_log10_chance_per_collision": [-8.3, -6.5, -5.3, -4.4], "ωB97M-V_limited_at_300_°C_by": "the products' parting, so this is only a ceiling, and the need to line up can make the real rate far lower"}, "run_times": ["search over shapes, conformers and spins, with the learned potential OrbMol-v2, 3 runs (10 to 22 atoms): 26 to 123 s each on 4 vCPUs (AMD EPYC).", "ωB97X-D3(BJ) relaxations and vibrations, and single points in four functionals, in PySCF, 2 runs (22 to 25 atoms): 2,194 to 3,565 s each on 8 vCPUs (AMD EPYC).", "ωB97X-D3(BJ) relaxations and vibrations, and single points in four functionals, in PySCF, 2 runs (10 to 13 atoms): 141 to 320 s each on 4 vCPUs (AMD EPYC).", "search over shapes, conformers and spins, with the learned potential OrbMol-v2 (25 atoms): 142 s on 16 vCPUs (AMD EPYC).", "search for a reaction's path, with the learned potential OrbMol-v2 (35 atoms): 1,395 s on 16 vCPUs (AMD EPYC).", "ωB97X-D3(BJ) single points along a path, in PySCF, 2 runs (35 atoms): 894 to 987 s each on 16 vCPUs (AMD EPYC).", "ωB97X-D3(BJ) relaxation of a complex, its vibrations, and single points in four functionals, in PySCF, 2 runs (35 atoms): 5,700 to 8,676 s each on 16 vCPUs (AMD EPYC, Intel Xeon)."]}